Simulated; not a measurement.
{"material": "P-3m1 SnS₂(0001) on R-3m BaTiF₆(11-20)", "family": "junctions of semiconductors and insulators", "design": {"substrate": "BaTiF6", "film": "SnS2", "fit": 1}, "method": "One abrupt interface between two stoichiometric slabs in vacuum, at 0 K, with the film strained to the substrate. Indices are on the axes of each space group's standard setting. Each crystal was relaxed beforehand in r²SCAN+rVV10 in VASP. The learned potential PET-MAD ranked its faces and endings, and with D3 chose the arrangement, and but for magnetic metals and some other magnets set the film's thinning and inner displacements and each slab's far face, which DFT holds as they are. r²SCAN+rVV10 in our DFT code (PAW, 480 eV, dipole correction) relaxed up to 6 Å on each side of the interface, and the same atoms of each slab alone, for up to three pairs of endings. The values are those of the pair with the highest work of separation less the cost of its two cuts, which is the potential's less what the bare slabs gain in DFT. Band edges are those of the unstrained bulk crystals in HSE06, plus any spin–orbit shift from r²SCAN in VASP, lined up by the atoms' potentials in each slab's middle, and followed to the interface along any field there.", "check_against_measurements": {"summary": "The valence offsets were compared with published measurements on 103 pairs, whatever face was measured, and the conduction offsets on 40, many of them derived from measured gaps. They were 0.91 and 0.93 eV off (root mean square). Half of the valence offsets were within 0.38 eV, but 19 missed by over 1 eV, and the worst by 3.9 eV. Sorted afterwards, those with a face that is said to be made neutral by a partly filled plane, or with a warning of a field, did no better than predicting no change, and those with a gap of over 6 eV were about 1.2 eV off. The work and the dipole are unchecked. About a fifth of the library was added after this comparison: most of its magnets, ordered alloys and semimetals, every crystal of over 24 atoms, and those with Pr, Nd or a noble gas.", "properties": {"valence offset": {"bar": "missed, with a mean error in a change of 0.92 eV, against a bar of 0.35 and 1.76 for predicting no change", "least_change_taken_as_resolved": "0.95 eV"}, "conduction offset": {"bar": "missed, with a mean error in a change of 0.70 eV, against a bar of 0.35 and 1.42 for predicting no change", "least_change_taken_as_resolved": "0.95 eV"}}}, "warnings": ["Nothing tests how far the two crystals would react in time, or whether this interface could be grown. Other faces, endings or oxygen contents can give very different values."], "substrate": {"formula": "BaTiF6", "space_group": "R-3m", "lattice_lengths_A": [7.346, 7.346, 7.177], "face": "(11-20)", "cells_in_the_ending": 1, "outer_planes_before_relaxing": "F₂, BaTiF₂ at 1.3 Å, F₂ at 2.6 Å", "on_the_relaxed_bare_face": "each element's outermost atom lies at a depth of 0.0 Å for F, 1.2 Å for Ti and 1.4 Å for Ba", "hse06_gap_eV": 6.64, "r2scan_rvv10_gap_without_spin_orbit_coupling_eV": 4.98, "spin_orbit_coupling_included": true, "bare_ionisation_energy_eV": 10.69, "bare_electron_affinity_eV": 4.05}, "film": {"formula": "SnS2", "space_group": "P-3m1", "lattice_lengths_A": [3.664, 3.664, 5.928], "face": "(0001)", "cells_in_the_ending": 1, "outer_planes_before_relaxing": "S, Sn at 1.5 Å, S at 2.9 Å", "on_the_relaxed_bare_face": "each element's outermost atom lies at a depth of 0.0 Å for S and 1.5 Å for Sn", "note": "The lattice lengths are the unstrained crystal's, and the bare levels the strained film's.", "hse06_gap_eV": 2.28, "r2scan_rvv10_gap_without_spin_orbit_coupling_eV": 1.69, "spin_orbit_coupling_included": true, "bare_ionisation_energy_eV": 7.28, "bare_electron_affinity_eV": 4.99}, "fit": "8 cells of SnS₂(0001) on 3 of BaTiF₆(11-20), with [11-20] along [0001], in 91.3 Å² and 216 atoms; the film is strained by +0.2% and −2.1% in the plane and +1.0% along its normal", "values": {"valence_offset_eV": 3.33, "conduction_offset_eV": -1.02, "work_of_separation_J_per_m2": 0.19, "shortest_distance_across_A": 2.91, "interface_dipole_eV": -0.08, "alignment": "straddling (type I), with the lower conduction edge in SnS₂ and the higher valence edge in SnS₂"}, "standard_errors": {}, "definitions": {"valence_offset_eV": "The film's valence edge less the substrate's.", "conduction_offset_eV": "The film's conduction edge less the substrate's.", "work_of_separation_J_per_m2": "The energy to part the interface into two relaxed slabs, with the film still strained.", "shortest_distance_across_A": "The shortest distance between an atom of the substrate and one of the film.", "interface_dipole_eV": "How far joining raises the film's levels against the substrate's, from where a common vacuum level puts them."}, "search": ["the learned potential PET-MAD, with D3's dispersion, relaxed 32 placings, and has a work of separation of 0.22 J/m² for this one", "BaTiF₆ ends, before relaxing and in one cell of its face, in F₂, BaTiF₂ at 1.3 Å, F₂ at 2.6 Å", "SnS₂ ends, before relaxing and in one cell of its face, in S, Sn at 1.5 Å, S at 2.9 Å"], "other_endings": [], "bonding": "shortest distance across 2.91 Å (S–F, the film's atom first); contacts within 1.17 times their covalent radii and 0.7 Å of both atoms' shortest: none", "structure": {"cell_A": [[3.526, 6.251, 0.0], [-11.082, 6.251, 0.0], [0.0, 0.0, 56.0]], "symbols": "F F Ba Ti F F F F F F Ba Ti F F F F F F Ba Ti F F F F F F Ba Ti F F F F F F Ba Ti F F F F F F Ba Ti F F F F F F Ba Ti F F F F F F Ba Ti F F F F F F Ba Ti F F F F F F Ba Ti F F F F F F Ba Ti F F F F F F Ba Ti F F F F F F Ba Ti F F F F F F Ba Ti F F F F F F Ba Ti F F F F S Sn S S Sn S S Sn S S Sn S S Sn S S Sn S S Sn S S Sn S S Sn S S Sn S S Sn S S Sn S S Sn S S Sn S S Sn S S Sn S S Sn S S Sn S S Sn S S Sn S S Sn S S Sn S S Sn S S Sn S S Sn S S Sn S S Sn S S Sn S S Sn S S Sn S S Sn S S Sn S", "substrate_atoms": 120, "positions_from_the_learned_potential_A": [[-6.82, 3.91, 7.51], [-5.6, 8.59, 7.52], [-11.08, 6.25, 8.92], [-4.45, 9.38, 8.71], [-3.58, 7.69, 8.72], [-5.31, 11.06, 8.73], [-5.6, 8.74, 10.09], [-3.29, 10.01, 10.08], [-2.58, 6.87, 11.23], [-9.85, 5.63, 11.23], [-6.88, 9.38, 12.52], [-8.65, 6.25, 12.52], [-7.9, 4.53, 12.52], [-4.52, 7.97, 12.52], [-9.85, 5.63, 13.81], [-2.57, 6.87, 13.81], [-3.24, 9.99, 14.9], [-5.66, 8.76, 14.9], [-7.56, 12.5, 16.19], [-4.45, 9.38, 16.19], [-3.7, 7.66, 16.19], [-5.2, 11.1, 16.19], [-5.66, 8.76, 17.48], [-3.24, 9.99, 17.48], [-2.57, 6.87, 18.57], [-9.85, 5.63, 18.57], [-6.88, 9.38, 19.92], [-8.65, 6.26, 19.84], [-7.9, 4.56, 19.89], [-4.53, 7.96, 19.86], [-9.86, 5.66, 21.15], [-2.62, 6.89, 21.17], [-3.27, 10.01, 22.35], [-5.57, 8.73, 22.34], [-6.19, 6.26, 23.45], [-4.44, 9.4, 23.71], [-3.58, 7.71, 23.74], [-5.33, 11.06, 23.66], [-5.6, 8.63, 24.92], [-6.84, 3.99, 24.9], [-8.17, 10.16, 7.51], [0.61, 2.34, 7.52], [-1.34, 6.25, 8.92], [-9.32, 9.38, 8.71], [-8.45, 7.69, 8.72], [0.9, 4.81, 8.73], [0.62, 2.49, 10.09], [-8.16, 10.01, 10.08], [-7.45, 6.87, 11.23], [-0.11, 5.63, 11.23], [-0.67, 3.13, 12.52], [1.09, 6.25, 12.52], [1.84, 4.53, 12.52], [-9.39, 7.97, 12.52], [-0.12, 5.63, 13.81], [-7.44, 6.87, 13.81], [-8.11, 9.99, 14.9], [0.56, 2.51, 14.9], [-1.34, 6.25, 16.19], [-9.32, 9.38, 16.19], [-8.57, 7.66, 16.19], [1.02, 4.84, 16.19], [0.56, 2.51, 17.48], [-8.11, 9.99, 17.48], [-7.44, 6.87, 18.57], [-0.12, 5.63, 18.57], [-0.67, 3.12, 19.92], [1.08, 6.26, 19.84], [1.84, 4.56, 19.88], [-9.39, 7.97, 19.83], [-0.13, 5.64, 21.14], [-7.47, 6.9, 21.16], [-8.15, 10.0, 22.31], [0.67, 2.44, 22.26], [3.5, 6.23, 23.46], [-9.32, 9.35, 23.66], [-8.41, 7.7, 23.72], [0.87, 4.76, 23.63], [0.56, 2.3, 24.79], [-8.21, 10.16, 24.88], [-1.96, 3.91, 7.51], [-0.74, 8.59, 7.52], [-6.21, 6.25, 8.92], [-3.1, 3.13, 8.71], [-2.24, 1.44, 8.72], [-3.97, 4.81, 8.73], [-4.25, 2.49, 10.09], [-1.95, 3.76, 10.08], [2.29, 6.87, 11.23], [-4.98, 5.63, 11.23], [-2.02, 9.38, 12.52], [-3.78, 6.25, 12.52], [-3.03, 4.53, 12.52], [0.35, 7.97, 12.52], [-4.98, 5.63, 13.81], [2.3, 6.87, 13.81], [-1.9, 3.74, 14.9], [-4.31, 2.51, 14.9], [-6.21, 6.25, 16.19], [-3.11, 3.13, 16.19], [-2.36, 1.41, 16.19], [-3.85, 4.84, 16.19], [-4.31, 2.51, 17.48], [-1.9, 3.74, 17.48], [2.3, 6.87, 18.57], [-4.98, 5.63, 18.57], [-2.02, 9.38, 19.93], [-3.78, 6.26, 19.84], [-3.02, 4.56, 19.89], [0.34, 7.97, 19.84], [-4.99, 5.64, 21.14], [2.25, 6.89, 21.17], [-1.93, 3.7, 22.35], [-4.23, 2.45, 22.27], [-1.38, 6.21, 23.45], [-3.13, 3.08, 23.69], [-2.3, 1.39, 23.75], [-3.96, 4.79, 23.64], [-0.87, 8.59, 24.8], [-2.01, 3.84, 24.93], [-9.08, 7.75, 48.49], [0.19, 0.45, 47.01], [-9.05, 5.66, 45.53], [-9.11, 7.75, 42.51], [0.17, 0.46, 41.04], [-9.07, 5.67, 39.56], [-9.11, 7.75, 36.53], [0.17, 0.46, 35.05], [-9.07, 5.67, 33.57], [-9.11, 7.79, 30.54], [0.16, 0.52, 29.08], [-9.1, 5.72, 27.56], [-7.2, 4.62, 48.49], [-5.48, 9.83, 47.01], [-3.63, 8.79, 45.53], [-7.22, 4.63, 42.51], [-5.5, 9.84, 41.04], [-3.65, 8.8, 39.56], [-7.22, 4.63, 36.53], [-5.5, 9.84, 35.05], [-3.65, 8.8, 33.57], [-7.24, 4.68, 30.51], [-5.52, 9.87, 29.02], [-3.65, 8.83, 27.6], [-7.32, 10.87, 48.49], [1.95, 3.58, 47.01], [-7.28, 8.79, 45.53], [-7.35, 10.88, 42.51], [1.93, 3.59, 41.04], [-7.3, 8.8, 39.56], [-7.35, 10.88, 36.53], [1.93, 3.59, 35.05], [-7.3, 8.8, 33.57], [-7.34, 10.92, 30.53], [1.92, 3.63, 29.08], [-7.34, 8.84, 27.58], [-5.43, 7.75, 48.49], [-7.24, 6.7, 47.01], [-5.4, 5.66, 45.53], [-5.46, 7.75, 42.51], [-7.26, 6.71, 41.04], [-5.41, 5.67, 39.56], [-5.46, 7.75, 36.53], [-7.26, 6.71, 35.05], [-5.41, 5.67, 33.57], [-5.48, 7.8, 30.53], [-7.28, 6.76, 29.04], [-5.42, 5.72, 27.57], [-3.54, 4.62, 48.49], [-5.35, 3.58, 47.01], [-3.51, 2.54, 45.53], [-3.57, 4.63, 42.51], [-5.37, 3.59, 41.04], [-3.52, 2.54, 39.56], [-3.57, 4.63, 36.53], [-5.37, 3.59, 35.05], [-3.52, 2.54, 33.57], [-3.59, 4.7, 30.56], [-5.38, 3.64, 29.06], [-3.51, 2.61, 27.65], [-1.65, 1.49, 48.49], [0.07, 6.7, 47.01], [1.91, 5.66, 45.53], [-1.68, 1.5, 42.51], [0.04, 6.71, 41.04], [1.89, 5.67, 39.56], [-1.68, 1.5, 36.53], [0.04, 6.71, 35.05], [1.89, 5.67, 33.57], [-1.67, 1.54, 30.59], [0.04, 6.78, 29.11], [1.87, 5.73, 27.61], [-1.78, 7.75, 48.49], [-3.59, 6.7, 47.01], [-1.74, 5.66, 45.53], [-1.8, 7.75, 42.51], [-3.61, 6.71, 41.04], [-1.76, 5.67, 39.56], [-1.8, 7.75, 36.53], [-3.61, 6.71, 35.05], [-1.76, 5.67, 33.57], [-1.82, 7.82, 30.56], [-3.62, 6.78, 29.08], [-1.76, 5.74, 27.63], [0.11, 4.62, 48.49], [-1.7, 3.58, 47.01], [0.15, 2.54, 45.53], [0.08, 4.63, 42.51], [-1.72, 3.59, 41.04], [0.13, 2.54, 39.56], [0.08, 4.63, 36.53], [-1.72, 3.59, 35.05], [0.13, 2.54, 33.57], [0.09, 4.69, 30.58], [-1.73, 3.64, 29.13], [0.09, 2.62, 27.65]], "relaxed_positions_A": [[-6.82, 3.91, 7.51], [-5.6, 8.59, 7.52], [-11.08, 6.25, 8.92], [-4.45, 9.38, 8.71], [-3.58, 7.69, 8.72], [-5.31, 11.06, 8.73], [-5.6, 8.74, 10.09], [-3.29, 10.01, 10.08], [-2.58, 6.87, 11.23], [-9.85, 5.63, 11.23], [-6.88, 9.38, 12.52], [-8.65, 6.25, 12.52], [-7.9, 4.53, 12.52], [-4.52, 7.97, 12.52], [-9.85, 5.63, 13.81], [-2.57, 6.87, 13.81], [-3.24, 9.99, 14.9], [-5.66, 8.76, 14.9], [-7.56, 12.5, 16.19], [-4.45, 9.38, 16.19], [-3.7, 7.66, 16.19], [-5.2, 11.1, 16.19], [-5.66, 8.76, 17.48], [-3.24, 9.99, 17.48], [-2.57, 6.87, 18.57], [-9.85, 5.63, 18.57], [-6.88, 9.38, 19.92], [-8.65, 6.26, 19.84], [-7.9, 4.55, 19.87], [-4.53, 7.97, 19.85], [-9.86, 5.65, 21.14], [-2.6, 6.88, 21.16], [-3.28, 10.01, 22.3], [-5.58, 8.74, 22.3], [-6.19, 6.26, 23.45], [-4.44, 9.39, 23.67], [-3.59, 7.71, 23.69], [-5.33, 11.06, 23.61], [-5.61, 8.63, 24.86], [-6.82, 3.98, 24.84], [-8.17, 10.16, 7.51], [0.61, 2.34, 7.52], [-1.34, 6.25, 8.92], [-9.32, 9.38, 8.71], [-8.45, 7.69, 8.72], [0.9, 4.81, 8.73], [0.62, 2.49, 10.09], [-8.16, 10.01, 10.08], [-7.45, 6.87, 11.23], [-0.11, 5.63, 11.23], [-0.67, 3.13, 12.52], [1.09, 6.25, 12.52], [1.84, 4.53, 12.52], [-9.39, 7.97, 12.52], [-0.12, 5.63, 13.81], [-7.44, 6.87, 13.81], [-8.11, 9.99, 14.9], [0.56, 2.51, 14.9], [-1.34, 6.25, 16.19], [-9.32, 9.38, 16.19], [-8.57, 7.66, 16.19], [1.02, 4.84, 16.19], [0.56, 2.51, 17.48], [-8.11, 9.99, 17.48], [-7.44, 6.87, 18.57], [-0.12, 5.63, 18.57], [-0.67, 3.13, 19.92], [1.08, 6.26, 19.84], [1.84, 4.55, 19.88], [-9.39, 7.97, 19.83], [-0.12, 5.64, 21.14], [-7.47, 6.89, 21.16], [-8.15, 10.01, 22.28], [0.66, 2.44, 22.22], [3.5, 6.23, 23.44], [-9.32, 9.35, 23.62], [-8.42, 7.69, 23.67], [0.88, 4.77, 23.6], [0.55, 2.3, 24.74], [-8.2, 10.16, 24.84], [-1.96, 3.91, 7.51], [-0.74, 8.59, 7.52], [-6.21, 6.25, 8.92], [-3.1, 3.13, 8.71], [-2.24, 1.44, 8.72], [-3.97, 4.81, 8.73], [-4.25, 2.49, 10.09], [-1.95, 3.76, 10.08], [2.29, 6.87, 11.23], [-4.98, 5.63, 11.23], [-2.02, 9.38, 12.52], [-3.78, 6.25, 12.52], [-3.03, 4.53, 12.52], [0.35, 7.97, 12.52], [-4.98, 5.63, 13.81], [2.3, 6.87, 13.81], [-1.9, 3.74, 14.9], [-4.31, 2.51, 14.9], [-6.21, 6.25, 16.19], [-3.11, 3.13, 16.19], [-2.36, 1.41, 16.19], [-3.85, 4.84, 16.19], [-4.31, 2.51, 17.48], [-1.9, 3.74, 17.48], [2.3, 6.87, 18.57], [-4.98, 5.63, 18.57], [-2.02, 9.38, 19.92], [-3.78, 6.26, 19.84], [-3.03, 4.55, 19.88], [0.34, 7.97, 19.83], [-4.99, 5.64, 21.14], [2.26, 6.89, 21.16], [-1.92, 3.71, 22.32], [-4.22, 2.45, 22.23], [-1.37, 6.21, 23.45], [-3.13, 3.09, 23.65], [-2.3, 1.39, 23.7], [-3.95, 4.8, 23.61], [-0.87, 8.59, 24.76], [-1.99, 3.83, 24.88], [-9.09, 7.81, 48.5], [0.19, 0.51, 47.02], [-9.05, 5.72, 45.55], [-9.11, 7.81, 42.53], [0.16, 0.52, 41.05], [-9.07, 5.73, 39.58], [-9.11, 7.81, 36.54], [0.16, 0.52, 35.06], [-9.07, 5.73, 33.59], [-9.12, 7.84, 30.52], [0.16, 0.55, 29.05], [-9.09, 5.77, 27.52], [-7.2, 4.68, 48.5], [-5.48, 9.89, 47.02], [-3.64, 8.85, 45.55], [-7.22, 4.69, 42.53], [-5.5, 9.9, 41.05], [-3.66, 8.86, 39.58], [-7.22, 4.69, 36.54], [-5.5, 9.9, 35.06], [-3.66, 8.86, 33.59], [-7.23, 4.72, 30.47], [-5.51, 9.93, 28.99], [-3.65, 8.87, 27.55], [-7.33, 10.93, 48.5], [1.95, 3.64, 47.02], [-7.29, 8.85, 45.55], [-7.35, 10.94, 42.53], [1.93, 3.65, 41.05], [-7.31, 8.86, 39.58], [-7.35, 10.94, 36.54], [1.93, 3.65, 35.06], [-7.31, 8.86, 33.59], [-7.35, 10.96, 30.5], [1.92, 3.67, 29.04], [-7.33, 8.88, 27.55], [-5.44, 7.81, 48.5], [-7.24, 6.76, 47.02], [-5.4, 5.72, 45.55], [-5.46, 7.81, 42.53], [-7.27, 6.77, 41.05], [-5.42, 5.73, 39.58], [-5.46, 7.81, 36.54], [-7.27, 6.77, 35.06], [-5.42, 5.73, 33.59], [-5.47, 7.85, 30.49], [-7.28, 6.81, 29.01], [-5.42, 5.77, 27.53], [-3.55, 4.68, 48.5], [-5.36, 3.64, 47.02], [-3.51, 2.6, 45.55], [-3.57, 4.69, 42.53], [-5.38, 3.65, 41.05], [-3.53, 2.6, 39.58], [-3.57, 4.69, 36.54], [-5.38, 3.65, 35.06], [-3.53, 2.6, 33.59], [-3.59, 4.74, 30.51], [-5.38, 3.68, 29.01], [-3.5, 2.64, 27.6], [-1.66, 1.55, 48.5], [0.06, 6.76, 47.02], [1.9, 5.72, 45.55], [-1.68, 1.56, 42.53], [0.04, 6.77, 41.05], [1.88, 5.73, 39.58], [-1.68, 1.56, 36.54], [0.04, 6.77, 35.06], [1.88, 5.73, 33.59], [-1.68, 1.59, 30.55], [0.04, 6.81, 29.07], [1.88, 5.77, 27.56], [-1.79, 7.81, 48.5], [-3.59, 6.76, 47.02], [-1.75, 5.72, 45.55], [-1.81, 7.81, 42.53], [-3.61, 6.77, 41.05], [-1.77, 5.73, 39.58], [-1.81, 7.81, 36.54], [-3.61, 6.77, 35.06], [-1.77, 5.73, 33.59], [-1.81, 7.86, 30.52], [-3.61, 6.82, 29.03], [-1.75, 5.77, 27.57], [0.1, 4.68, 48.5], [-1.7, 3.64, 47.02], [0.14, 2.6, 45.55], [0.08, 4.69, 42.53], [-1.73, 3.65, 41.05], [0.12, 2.6, 39.58], [0.08, 4.69, 36.54], [-1.73, 3.65, 35.06], [0.12, 2.6, 33.59], [0.08, 4.73, 30.54], [-1.72, 3.68, 29.07], [0.1, 2.64, 27.6]], "largest_force_eV_per_A": 0.084}, "notes_on_the_results": {"warnings": ["Alone, the slab of BaTiF₆ carries a field, by which its bare levels were moved 0.12 eV."]}, "run_times": ["structure search with the learned potential PET-MAD and D3 (216 atoms): 771 s on 16 vCPUs (AMD EPYC).", "r²SCAN+rVV10 potentials and edges of a bulk crystal in our DFT code, 2 runs (3 to 8 atoms): 4 to 5 s each on 16 vCPUs (AMD EPYC).", "HSE06 band edges of a bulk crystal in our DFT code, 2 runs (3 to 8 atoms): 7 s each on 16 vCPUs (AMD EPYC, Intel Xeon).", "r²SCAN+rVV10 relaxation of a slab in our DFT code, 3 runs (96 to 216 atoms): 47 to 1,257 s each on 16 vCPUs (AMD EPYC, Intel Xeon).", "r²SCAN+rVV10 single point of a slab in our DFT code, 3 runs (96 to 216 atoms): 50 to 386 s each on 16 vCPUs (AMD EPYC, Intel Xeon)."]}